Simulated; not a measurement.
{"formula": "Ca5MnN5", "space_group": "Pbcm", "property": "effective masses", "method": {"name": "r²SCAN without spin–orbit coupling or phonons, as the bare bands' conductivity masses, averaged over each edge's carriers at 300 K", "program": "The DFT code and BoltzTraP2 26.3.1", "known_error": "We have no test on magnets or on bands as narrow as its holes', whose masses depend strongly on the functional, and whose real carriers often hop as small polarons."}, "notes": ["A carrier's mass is the harmonic mean over directions.", "The distance to the next band is the least at one k-point, among the states within 0.1 eV of the edge.", "The moments are held in their order, which a real crystal may have lost at 300 K. Another order, even of nearly the same energy, can halve or double a heavy mass.", "Values are capped at 50 mₑ. A heavier mass is only rough, and the interpolation's noise can make it far too light.", "Coordinates of k are in the reciprocal axes of the conventional cell.", "The remaining notes are on the crystal's structure and ground state.", "r²SCAN can choose the wrong magnetic order, or give one to a crystal that really has none."], "caution": "Some of these results are doubtful; see the notes after them.", "values": {"electron_mass_mₑ": 2.1, "electron_masses_by_direction_mₑ": {"along c": 1.2, "along a": 2.2, "along b": 6.6}, "electron_density_of_states_mass_mₑ": 2.2, "effective_density_of_conduction_states_at_300_K_per_cm3": 8e+19, "conduction_bottom_at": "Γ", "distance_to_the_next_conduction_band_of_its_spin_eV": 0.18, "hole_mass_mₑ": 8.9, "hole_masses_by_direction_mₑ": {"along a": 4.9, "along c": 7.7, "along b": "over 50"}, "hole_density_of_states_mass_mₑ": 8.2, "effective_density_of_valence_states_at_300_K_per_cm3": 5.8e+20, "valence_top_at": "zone-boundary point k = (0, 0.5, 0)", "distance_to_the_next_valence_band_of_its_spin_eV": 0.0}, "structure": {"cell": {"a": 5.971, "b": 16.453, "c": 6.74}, "sites": [["Ca", "4c", 0.0479, 0.25, 0], ["Ca", "4d", 0.1909, 0.0812, 0.25], ["Ca", "4d", 0.4862, 0.7366, 0.25], ["Ca", "8e", 0.2887, 0.5736, 0.0098], ["Mn", "4d", 0.2936, 0.4065, 0.25], ["N", "4d", 0.0212, 0.4477, 0.25], ["N", "4d", 0.1319, 0.6742, 0.25], ["N", "4d", 0.4879, 0.4892, 0.25], ["N", "8e", 0.3644, 0.1544, 0.5333]], "relaxed_in": "r²SCAN", "starting_structure": "a guess, made by putting other elements into another crystal's structure, and relaxing or resizing it with learned potentials"}, "ground_state": {"method": "r²SCAN", "program": "dft", "energy_above_hull_meV_per_atom": 0, "magnetic_order": "antiferromagnetic"}, "notes_on_the_results": {"notes": ["The valence band comes within 0.02 eV of its top at Γ too.", "Holes, whose edge lies at the zone-boundary point k = (0, 0.5, 0): 4.86 mₑ along a, 7.72 along c and 320 along b, with a harmonic mean of 8.86. Their band comes within 0.02 eV of that edge at Γ, where the gap counts as direct. Their density-of-states mass, with all bands and valleys, is 8.15 mₑ. At the edge's own wavevector, the next band of its spin lies 0.11 eV lower. Among the states within 0.1 eV of the edge, that vertical distance falls to zero.", "HSE06 puts the valence top at zone-boundary point k = (0.5, 0.5, 0), so the holes' masses may differ from these.", "The gap of these bands, 1.13 eV, is well under HSE06's, 2.21, but HSE06 can overstate the gaps of such compounds, so either may be the nearer.", "The remaining notes are on the crystal's structure and ground state.", "Without a U, the gap in r²SCAN of a compound with moments on an open d shell can be several times too narrow."]}, "run_times": {"this_property": ["r²SCAN single point with band energies, 5 runs (44 atoms, 60 k-points, spin-polarised): from 85 s (bands at 24 k-points) to 10 min (bands at 320 k-points) on 16 vCPUs (AMD EPYC), summing to 33 min.", "BoltzTraP2, band interpolation and Boltzmann transport (44 atoms, 16 bands, 386 irreducible k-points): 5 s on 4 vCPUs (Intel Xeon).", "Together these used 8.8 vCPU-hours."]}}